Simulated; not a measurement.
{"formula": "Bi2O(SeO4)2", "space_group": "P-1", "property": "band gap", "method": {"name": "HSE06, without phonons or spin–orbit coupling, but for the values that name the coupling", "program": "dft", "known_error": "In our tests on 56 compounds of Tl, Pb or Bi, HSE06 without spin–orbit coupling missed the measured gap by 0.5 eV on average, and was usually too wide."}, "notes": ["The change that spin–orbit coupling makes to the gap is from HSE06 made self-consistent with it.", "HSE06's band edges weren't searched for again with the coupling, so its gap with that may really be narrower.", "In our tests on 16 gaps under 4 eV, HSE06 with the coupling was 0.2 eV narrower than measured on average, and it can be 1 eV narrower in an ionic crystal.", "Coordinates of k are in the reciprocal axes of the conventional cell."], "caution": "The crystal's structure or ground state is in some doubt; see the notes after the results.", "values": {"band_gap_eV": 4.54, "gap_type": "indirect, but nearly direct", "valence_top_at": "zone-boundary point k = (0.5, 0, 0)", "conduction_bottom_at": "zone-boundary point k = (0.5, 0.5, 0.5)", "least_direct_gap_eV": 4.57, "least_direct_gap_at": "zone-boundary point k = (0.5, 0, 0)", "band_gap_with_spin_orbit_eV": 4.06, "least_direct_gap_with_spin_orbit_eV": 4.07}, "structure": {"cell": {"a": 6.997, "b": 11.549, "c": 14.632, "alpha": 79.22, "beta": 87.87, "gamma": 89.88}, "sites": [["Bi", "2i", 0.1557, 0.0075, 0.365], ["Bi", "2i", 0.1727, 0.4569, 0.8452], ["Bi", "2i", 0.2288, 0.1428, 0.8688], ["Bi", "2i", 0.2423, 0.3713, 0.6267], ["Bi", "2i", 0.3094, 0.2686, 0.0857], ["Bi", "2i", 0.3233, 0.6967, 0.6263], ["Se", "2i", 0.1861, 0.8182, 0.8125], ["Se", "2i", 0.196, 0.3191, 0.3291], ["Se", "2i", 0.259, 0.6621, 0.3993], ["Se", "2i", 0.2629, 0.9465, 0.1146], ["Se", "2i", 0.3185, 0.5771, 0.0795], ["Se", "2i", 0.3374, 0.0902, 0.5831], ["O", "2i", 0.0162, 0.7774, 0.8929], ["O", "2i", 0.0253, 0.3006, 0.4105], ["O", "2i", 0.0871, 0.5857, 0.3651], ["O", "2i", 0.0891, 0.887, 0.0673], ["O", "2i", 0.1007, 0.8711, 0.7082], ["O", "2i", 0.121, 0.3782, 0.2268], ["O", "2i", 0.145, 0.6307, 0.1359], ["O", "2i", 0.1787, 0.9876, 0.2108], ["O", "2i", 0.1769, 0.0206, 0.5299], ["O", "2i", 0.1804, 0.7928, 0.4112], ["O", "2i", 0.194, 0.3088, 0.7719], ["O", "2i", 0.2175, 0.1342, 0.6695], ["O", "2i", 0.23, 0.4634, 0.0362], ["O", "2i", 0.2348, 0.2813, 0.947], ["O", "2i", 0.2495, 0.5234, 0.6905], ["O", "2i", 0.2917, 0.1883, 0.3181], ["O", "2i", 0.3093, 0.701, 0.7914], ["O", "2i", 0.323, 0.5911, 0.5038], ["O", "2i", 0.3308, 0.9101, 0.8462], ["O", "2i", 0.3316, 0.0685, 0.0417], ["O", "2i", 0.379, 0.3924, 0.3588], ["O", "2i", 0.3912, 0.674, 0.988], ["O", "2i", 0.4211, 0.2063, 0.5125], ["O", "2i", 0.4356, 0.8512, 0.1385], ["O", "2i", 0.4436, 0.6715, 0.3259], ["O", "2i", 0.4915, 0.5243, 0.1476], ["O", "2i", 0.4931, 0.0043, 0.3791]], "relaxed_in": "r²SCAN", "starting_structure": "a guess, made by putting other elements into another crystal's structure, and relaxing or resizing it with learned potentials"}, "ground_state": {"method": "r²SCAN", "program": "dft", "energy_above_hull_meV_per_atom": 0, "band_gap_eV": 3.69, "band_gap_with_spin_orbit_eV": 3.26, "magnetic_order": "none"}, "notes_on_the_results": {"notes": ["The remaining notes are on the crystal's structure and ground state.", "The ground state's band edges weren't searched for again with spin–orbit coupling, so its gap with that may be too wide."]}, "run_times": {"this_property": ["HSE06 single point with band energies, 2 runs (78 atoms, 4 k-points): 54 s (bands at 2 k-points) and 64 s (bands at 6 k-points) on 32 vCPUs (AMD EPYC).", "HSE06+SOC single point with band energies (78 atoms, 4 k-points, bands at 2 k-points): 8.5 min on 32 vCPUs (AMD EPYC).", "Together these used 5.6 vCPU-hours."]}}